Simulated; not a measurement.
{"series": "On bare monoclinic ZrO₂(-111), MCl₄ converts the oxide: one Zr atom leaves with Cl ligands, and the rest of the reagent stays", "what_changes": "the central atom M", "about": "These values are gathered from the members' own records, and the series may have further members that aren't given here. A pair of members is compared in the methods that have both. The methods disagree on it if two put it in opposite orders, each by more than any stated margin, and it's otherwise too close to tell if one is within that margin. Signs are counted likewise. A percentage is null where the mean size is within the margin. Agreement between methods doesn't show that they're right.", "quantities": [{"quantity": "the energy of the conversion, in eV", "methods_and_checks": ["A model of a step in thermal atomic layer etching. Materials and reagents are varied systematically, so this pair needn't be a known or workable etch. Each value is the energy of its equation's right side less the left, so a large positive one is a very unfavourable step. What isn't in square brackets is a gas. Each gas is the one written molecule, though some would condense or form dimers, as those of Al and Ga do strongly. A conversion counts from the free reagent and the bare surface, so it includes the binding of all that stays. The merely adsorbed reagent may lie far lower, so a negative value doesn't show that the oxide is etched. Plane-wave PAW DFT, with no zero-point terms. Learned potentials proposed the structures, r²SCAN+rVV10 converged them, and any other method is a single point on those. RPBE has no dispersion term, so can put a state that dispersion binds, as it does a large adsorbed molecule, far too high. This sort of step hasn't been checked against measurements on surfaces. With two or more ligands on the atom, one search alone can miss a far lower form. "], "members": [{"member": "Ge", "note": "[surface] + GeCl₄ → [converted surface] + ZrCl₄.", "r²SCAN+rVV10": 2.3, "HSE06-D3(BJ)": 2.52, "rev-vdW-DF2": 2.24, "RPBE": 1.8, "ωB97M-V": 2.51}, {"member": "Hf", "note": "[surface] + HfCl₄ → [converted surface] + ZrCl₄.", "r²SCAN+rVV10": -0.02, "HSE06-D3(BJ)": 0.06, "rev-vdW-DF2": 0.01, "RPBE": -0.01, "ωB97M-V": 0.03}, {"member": "Si", "note": "[surface] + SiCl₄ → [converted surface] + ZrCl₄.", "r²SCAN+rVV10": 0.94, "HSE06-D3(BJ)": 1.12, "rev-vdW-DF2": 0.85, "RPBE": 0.36, "ωB97M-V": 1.1}, {"member": "Sn", "note": "[surface] + SnCl₄ → [converted surface] + ZrCl₄.", "r²SCAN+rVV10": 1.74, "HSE06-D3(BJ)": 2.04, "rev-vdW-DF2": 1.77, "RPBE": 1.68, "ωB97M-V": 2.07}, {"member": "Ti", "note": "[surface] + TiCl₄ → [converted surface] + ZrCl₄.", "r²SCAN+rVV10": 0.7, "HSE06-D3(BJ)": 0.69, "rev-vdW-DF2": 0.68, "RPBE": 0.39, "ωB97M-V": 0.74}], "agreement": {"margin": 0.03, "all methods but RPBE": {"on_each_member's_sign": {"agree": 4, "disagree": 0, "too_close_to_tell": 1}, "on_each_pair's_order": {"agree": 10, "disagree": 0}}, "all methods": {"on_each_member's_sign": {"agree": 4, "disagree": 0, "too_close_to_tell": 1}, "on_each_pair's_order": {"agree": 9, "disagree": 0, "too_close_to_tell": 1}}, "HSE06-D3(BJ) against r²SCAN+rVV10": {"on_each_member's_sign": {"agree": 4, "disagree": 0, "too_close_to_tell": 1}, "on_each_pair's_order": {"agree": 10, "disagree": 0}, "mean_difference": 0.154, "mean_absolute_difference_as_percent_of_the_mean_size": 13.9, "mean_absolute_difference_in_changes_between_members_as_percent_of_their_mean_size": 13.4}, "rev-vdW-DF2 against r²SCAN+rVV10": {"on_each_member's_sign": {"agree": 4, "disagree": 0, "too_close_to_tell": 1}, "on_each_pair's_order": {"agree": 10, "disagree": 0}, "mean_difference": -0.022, "mean_absolute_difference_as_percent_of_the_mean_size": 4.0, "mean_absolute_difference_in_changes_between_members_as_percent_of_their_mean_size": 5.8}, "ωB97M-V against r²SCAN+rVV10": {"on_each_member's_sign": {"agree": 4, "disagree": 0, "too_close_to_tell": 1}, "on_each_pair's_order": {"agree": 10, "disagree": 0}, "mean_difference": 0.158, "mean_absolute_difference_as_percent_of_the_mean_size": 13.9, "mean_absolute_difference_in_changes_between_members_as_percent_of_their_mean_size": 13.0}, "RPBE against r²SCAN+rVV10": {"on_each_member's_sign": {"agree": 4, "disagree": 0, "too_close_to_tell": 1}, "on_each_pair's_order": {"agree": 9, "disagree": 0, "too_close_to_tell": 1}, "mean_difference": -0.288, "mean_absolute_difference_as_percent_of_the_mean_size": 25.6, "mean_absolute_difference_in_changes_between_members_as_percent_of_their_mean_size": 28.5}}}]}